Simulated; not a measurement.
{"material": "F-43m GaAs(110) on Pcca BiGaO₃(001)", "family": "junctions of semiconductors and insulators", "design": {"substrate": "BiGaO3", "film": "GaAs", "fit": 1}, "method": "One abrupt interface between two stoichiometric slabs in vacuum, at 0 K, with the film strained to the substrate. Indices are on the axes of each space group's standard setting. Each crystal was relaxed beforehand in r²SCAN+rVV10 in VASP. The learned potential PET-MAD ranked its faces and endings, and with D3 chose the arrangement, and but for magnetic metals and some other magnets set the film's thinning and inner displacements and each slab's far face, which DFT holds as they are. r²SCAN+rVV10 in our DFT code (PAW, 480 eV, dipole correction) relaxed up to 6 Å on each side of the interface, and the same atoms of each slab alone, for up to three pairs of endings. The values are those of the pair with the highest work of separation less the cost of its two cuts, which is the potential's less what the bare slabs gain in DFT. Band edges are those of the unstrained bulk crystals in HSE06, plus any spin–orbit shift from r²SCAN in VASP, lined up by the atoms' potentials in each slab's middle, and followed to the interface along any field there.", "check_against_measurements": {"summary": "The valence offsets were compared with published measurements on 103 pairs, whatever face was measured, and the conduction offsets on 40, many of them derived from measured gaps. They were 0.91 and 0.93 eV off (root mean square). Half of the valence offsets were within 0.38 eV, but 19 missed by over 1 eV, and the worst by 3.9 eV. Sorted afterwards, those with a face that is said to be made neutral by a partly filled plane, or with a warning of a field, did no better than predicting no change, and those with a gap of over 6 eV were about 1.2 eV off. The work and the dipole are unchecked. About a fifth of the library was added after this comparison: most of its magnets, ordered alloys and semimetals, every crystal of over 24 atoms, and those with Pr, Nd or a noble gas.", "properties": {"valence offset": {"bar": "missed, with a mean error in a change of 0.92 eV, against a bar of 0.35 and 1.76 for predicting no change", "least_change_taken_as_resolved": "0.95 eV"}, "conduction offset": {"bar": "missed, with a mean error in a change of 0.70 eV, against a bar of 0.35 and 1.42 for predicting no change", "least_change_taken_as_resolved": "0.95 eV"}}}, "known_limit": "Our DFT code often warns that a k-mesh, which is shifted off Γ, lacks the crystal's symmetry. For 107 bulk crystals with that warning, the HSE06 gaps were within 0.1 eV of VASP's. Its effect on the slabs is untested.", "warnings": ["Nothing tests how far the two crystals would react in time, or whether this interface could be grown. Other faces, endings or oxygen contents can give very different values."], "caution": "Some of these results are doubtful; see the notes after them.", "substrate": {"formula": "BiGaO3", "space_group": "Pcca", "lattice_lengths_A": [5.413, 5.143, 9.878], "face": "(001)", "cells_in_the_ending": 1, "outer_planes_before_relaxing": "O, BiGa at 1.2 Å, O₂ at 2.0 Å, O₂ at 3.0 Å (the cut goes through a plane of O₂, and leaves it partly filled, with O)", "on_the_relaxed_bare_face": "each element's outermost atom lies at a depth of 0.0 Å for O, 1.0 Å for Bi and 1.3 Å for Ga", "hse06_gap_eV": 2.94, "r2scan_rvv10_gap_without_spin_orbit_coupling_eV": 2.34, "spin_orbit_coupling_included": true, "bare_ionisation_energy_eV": 7.15, "bare_electron_affinity_eV": 4.21}, "film": {"formula": "GaAs", "space_group": "F-43m", "lattice_lengths_A": [5.65, 5.65, 5.65], "face": "(110)", "cells_in_the_ending": 1, "outer_planes_before_relaxing": "GaAs, GaAs at 2.0 Å", "on_the_relaxed_bare_face": "each element's outermost atom lies at a depth of 0.0 Å for As and 0.7 Å for Ga", "note": "The lattice lengths are the unstrained crystal's, and the bare levels the strained film's.", "hse06_gap_eV": 1.31, "r2scan_rvv10_gap_without_spin_orbit_coupling_eV": 1.02, "spin_orbit_coupling_included": true, "bare_ionisation_energy_eV": 5.08, "bare_electron_affinity_eV": 3.78}, "fit": "4 cells of GaAs(110) on 3 of BiGaO₃(001), with [001] along [100], in 83.5 Å² and 216 atoms; the film is strained by −3.4% and −4.2% in the plane and +2.5% along its normal", "values": {"valence_offset_eV": 2.29, "conduction_offset_eV": 0.66, "work_of_separation_J_per_m2": 1.03, "shortest_distance_across_A": 1.92, "interface_dipole_eV": 0.23, "alignment": "staggered (type II), with the lower conduction edge in BiGaO₃ and the higher valence edge in GaAs"}, "standard_errors": {}, "definitions": {"valence_offset_eV": "The film's valence edge less the substrate's.", "conduction_offset_eV": "The film's conduction edge less the substrate's.", "work_of_separation_J_per_m2": "The energy to part the interface into two relaxed slabs, with the film still strained.", "shortest_distance_across_A": "The shortest distance between an atom of the substrate and one of the film.", "interface_dipole_eV": "How far joining raises the film's levels against the substrate's, from where a common vacuum level puts them."}, "search": ["the learned potential PET-MAD, with D3's dispersion, relaxed 32 placings, and has a work of separation of 1.00 J/m² for this one", "BiGaO₃ ends, before relaxing and in one cell of its face, in O, BiGa at 1.2 Å, O₂ at 2.0 Å, O₂ at 3.0 Å (the cut goes through a plane of O₂, and leaves it partly filled, with O)", "GaAs ends, before relaxing and in one cell of its face, in GaAs, GaAs at 2.0 Å"], "other_endings": [], "bonding": "shortest distance across 1.92 Å (Ga–O, the film's atom first); contacts within 1.17 times their covalent radii and 0.7 Å of both atoms' shortest: Ga–O 3.6 per nm² at 1.92–1.94 Å, As–Bi 2.4 per nm² at 2.88–3.09 Å", "structure": {"cell_A": [[0.0, 5.413, 0.0], [-15.429, 0.0, 0.0], [0.0, 0.0, 57.6]], "symbols": "O Ga Bi O O O O Bi Ga O O Ga Bi O O O O Bi Ga O O Ga Bi O O O O Bi Ga O O Ga Bi O O O O Bi Ga O O Ga Bi O O O O Bi Ga O O Ga Bi O O O O Bi Ga O O Ga Bi O O O O Bi Ga O O Ga Bi O O O O Bi Ga O O Ga Bi O O O O Bi Ga O O Ga Bi O O O O Bi Ga O O Ga Bi O O O O Bi Ga O O Ga Bi O O O O Bi Ga O Ga As Ga As Ga As Ga As Ga As Ga As Ga As Ga As Ga As Ga As Ga As Ga As Ga As Ga As Ga As Ga As Ga As Ga As Ga As Ga As Ga As Ga As Ga As Ga As Ga As Ga As Ga As Ga As Ga As Ga As Ga As Ga As Ga As Ga As Ga As Ga As Ga As Ga As Ga As Ga As Ga As Ga As Ga As Ga As Ga As Ga As Ga As Ga As", "substrate_atoms": 120, "positions_from_the_learned_potential_A": [[-6.89, 3.03, 6.89], [-7.58, 2.04, 8.23], [-10.56, 4.15, 7.9], [-9.37, 2.18, 8.55], [-6.65, 0.54, 8.82], [-6.67, 3.26, 9.52], [-9.41, 4.85, 10.01], [-10.37, 1.34, 10.32], [-7.83, 4.16, 10.66], [-8.41, 2.68, 11.68], [-6.97, 5.4, 11.74], [-7.71, 1.35, 12.79], [-10.29, 4.06, 13.05], [-9.1, 0.51, 13.67], [-6.33, 2.19, 13.67], [-6.33, 4.9, 14.68], [-9.1, 3.22, 14.68], [-10.29, 1.35, 15.3], [-7.71, 4.06, 15.57], [-7.0, 2.71, 16.65], [-8.43, 0.0, 16.65], [-7.71, 1.35, 17.73], [-10.29, 4.06, 17.99], [-9.1, 2.19, 18.61], [-6.33, 0.51, 18.61], [-6.33, 3.22, 19.62], [-9.1, 4.9, 19.62], [-10.29, 1.35, 20.24], [-7.71, 4.06, 20.51], [-8.41, 2.68, 21.59], [-7.08, 5.32, 21.76], [-7.62, 1.46, 22.74], [-10.19, 4.15, 22.88], [-8.78, 0.59, 23.91], [-6.07, 2.17, 23.48], [-6.22, 4.86, 24.91], [-8.92, 3.29, 24.46], [-10.29, 1.6, 25.28], [-8.03, 4.73, 25.2], [-9.04, 0.18, 26.5], [-1.75, 3.03, 6.89], [-2.43, 2.04, 8.23], [-5.42, 4.15, 7.9], [-4.23, 2.18, 8.55], [-1.51, 0.54, 8.82], [-1.52, 3.26, 9.52], [-4.26, 4.85, 10.01], [-5.22, 1.34, 10.32], [-2.69, 4.16, 10.66], [-3.26, 2.68, 11.68], [-1.83, 5.4, 11.74], [-2.57, 1.35, 12.79], [-5.14, 4.06, 13.05], [-3.96, 0.51, 13.67], [-1.19, 2.19, 13.67], [-1.19, 4.9, 14.68], [-3.96, 3.22, 14.68], [-5.14, 1.35, 15.3], [-2.57, 4.06, 15.57], [-1.85, 2.71, 16.65], [-3.29, 0.0, 16.65], [-2.57, 1.35, 17.73], [-5.14, 4.06, 17.99], [-3.96, 2.19, 18.61], [-1.19, 0.51, 18.61], [-1.19, 3.22, 19.62], [-3.96, 4.9, 19.62], [-5.14, 1.35, 20.24], [-2.57, 4.06, 20.51], [-3.35, 2.69, 21.55], [-1.9, 5.34, 21.68], [-2.49, 1.46, 22.61], [-5.29, 4.14, 23.1], [-3.59, 0.59, 23.86], [-0.94, 2.22, 23.25], [-0.87, 4.85, 24.6], [-3.7, 3.29, 24.55], [-4.74, 1.62, 25.53], [-2.64, 4.74, 24.94], [-2.89, 0.37, 26.45], [-12.03, 3.03, 6.89], [-12.72, 2.04, 8.23], [-0.27, 4.15, 7.9], [-14.51, 2.18, 8.55], [-11.8, 0.54, 8.82], [-11.81, 3.26, 9.52], [-14.55, 4.85, 10.01], [-0.08, 1.34, 10.32], [-12.98, 4.16, 10.66], [-13.55, 2.68, 11.68], [-12.12, 5.4, 11.74], [-12.86, 1.35, 12.79], [0.0, 4.06, 13.05], [-14.24, 0.51, 13.67], [-11.47, 2.19, 13.67], [-11.47, 4.9, 14.68], [-14.24, 3.22, 14.68], [0.0, 1.35, 15.3], [-12.86, 4.06, 15.57], [-12.14, 2.71, 16.65], [-13.58, 0.0, 16.65], [-12.86, 1.35, 17.73], [0.0, 4.06, 17.99], [-14.24, 2.19, 18.61], [-11.47, 0.51, 18.61], [-11.47, 3.22, 19.62], [-14.24, 4.9, 19.62], [0.0, 1.35, 20.24], [-12.86, 4.06, 20.51], [-13.61, 2.68, 21.52], [-12.15, 5.37, 21.62], [-12.75, 1.45, 22.6], [-15.36, 4.11, 22.83], [-13.91, 0.55, 23.73], [-11.2, 2.23, 23.2], [-11.29, 4.99, 24.57], [-13.96, 3.23, 24.41], [-15.26, 1.59, 25.29], [-13.05, 4.73, 24.97], [-13.66, 0.34, 26.37], [-11.82, 1.68, 50.01], [-9.89, 0.48, 50.71], [-9.89, 4.82, 48.48], [-11.82, 3.4, 48.34], [-11.81, 2.08, 46.31], [-9.88, 0.67, 46.36], [-9.88, 4.81, 44.29], [-11.81, 3.4, 44.29], [-11.81, 2.1, 42.24], [-9.88, 0.7, 42.24], [-9.88, 4.81, 40.19], [-11.81, 3.4, 40.19], [-11.81, 2.1, 38.15], [-9.88, 0.7, 38.15], [-9.88, 4.81, 36.1], [-11.81, 3.4, 36.1], [-11.81, 2.1, 34.05], [-9.88, 0.7, 34.05], [-9.92, 4.81, 32.0], [-11.82, 3.38, 31.97], [-11.79, 2.16, 29.81], [-9.9, 0.66, 29.93], [-9.72, 4.6, 27.99], [-11.78, 3.34, 27.68], [-0.25, 1.68, 50.01], [-13.75, 0.48, 50.71], [-13.74, 4.82, 48.48], [-0.24, 3.4, 48.34], [-0.24, 2.08, 46.31], [-13.74, 0.67, 46.36], [-13.74, 4.81, 44.29], [-0.24, 3.4, 44.29], [-0.24, 2.1, 42.24], [-13.74, 0.7, 42.24], [-13.74, 4.81, 40.19], [-0.24, 3.4, 40.19], [-0.24, 2.1, 38.15], [-13.74, 0.7, 38.15], [-13.74, 4.81, 36.1], [-0.24, 3.4, 36.1], [-0.24, 2.1, 34.05], [-13.74, 0.7, 34.05], [-13.72, 4.84, 31.97], [-0.22, 3.41, 32.0], [-0.25, 2.21, 29.86], [-13.75, 0.78, 29.94], [-13.73, 4.75, 28.0], [-0.3, 3.42, 27.76], [-4.1, 1.68, 50.01], [-2.18, 0.48, 50.71], [-2.17, 4.82, 48.48], [-4.1, 3.4, 48.34], [-4.1, 2.08, 46.31], [-2.17, 0.67, 46.36], [-2.17, 4.81, 44.29], [-4.1, 3.4, 44.29], [-4.1, 2.1, 42.24], [-2.17, 0.7, 42.24], [-2.17, 4.81, 40.19], [-4.1, 3.4, 40.19], [-4.1, 2.1, 38.15], [-2.17, 0.7, 38.15], [-2.17, 4.81, 36.1], [-4.1, 3.4, 36.1], [-4.1, 2.1, 34.05], [-2.17, 0.7, 34.05], [-2.14, 4.8, 32.02], [-4.09, 3.4, 32.04], [-4.08, 2.06, 30.02], [-2.14, 0.72, 30.01], [-2.3, 4.81, 28.01], [-4.11, 3.24, 27.93], [-7.96, 1.68, 50.01], [-6.03, 0.48, 50.71], [-6.03, 4.82, 48.48], [-7.96, 3.4, 48.34], [-7.96, 2.08, 46.31], [-6.03, 0.67, 46.36], [-6.03, 4.81, 44.29], [-7.95, 3.4, 44.29], [-7.95, 2.1, 42.24], [-6.03, 0.7, 42.24], [-6.03, 4.81, 40.19], [-7.95, 3.4, 40.19], [-7.95, 2.1, 38.15], [-6.03, 0.7, 38.15], [-6.03, 4.81, 36.1], [-7.95, 3.4, 36.1], [-7.95, 2.1, 34.05], [-6.03, 0.7, 34.05], [-6.04, 4.75, 32.08], [-7.99, 3.39, 32.01], [-7.99, 2.05, 29.98], [-6.03, 0.68, 30.09], [-6.1, 4.36, 28.46], [-7.89, 3.02, 27.76]], "relaxed_positions_A": [[-6.89, 3.03, 6.89], [-7.58, 2.04, 8.23], [-10.56, 4.15, 7.9], [-9.37, 2.18, 8.55], [-6.65, 0.54, 8.82], [-6.67, 3.26, 9.52], [-9.41, 4.85, 10.01], [-10.37, 1.34, 10.32], [-7.83, 4.16, 10.66], [-8.41, 2.68, 11.68], [-6.97, 5.4, 11.74], [-7.71, 1.35, 12.79], [-10.29, 4.06, 13.05], [-9.1, 0.51, 13.67], [-6.33, 2.19, 13.67], [-6.33, 4.9, 14.68], [-9.1, 3.22, 14.68], [-10.29, 1.35, 15.3], [-7.71, 4.06, 15.57], [-7.0, 2.71, 16.65], [-8.43, 0.0, 16.65], [-7.71, 1.35, 17.73], [-10.29, 4.06, 17.99], [-9.1, 2.19, 18.61], [-6.33, 0.51, 18.61], [-6.33, 3.22, 19.62], [-9.1, 4.9, 19.62], [-10.29, 1.35, 20.24], [-7.71, 4.06, 20.51], [-8.44, 2.67, 21.56], [-7.08, 5.33, 21.73], [-7.62, 1.47, 22.72], [-10.18, 4.15, 22.88], [-8.76, 0.58, 23.9], [-6.06, 2.17, 23.38], [-6.22, 4.79, 24.93], [-8.91, 3.28, 24.42], [-10.27, 1.59, 25.27], [-8.02, 4.71, 25.2], [-9.03, 0.17, 26.49], [-1.75, 3.03, 6.89], [-2.43, 2.04, 8.23], [-5.42, 4.15, 7.9], [-4.23, 2.18, 8.55], [-1.51, 0.54, 8.82], [-1.52, 3.26, 9.52], [-4.26, 4.85, 10.01], [-5.22, 1.34, 10.32], [-2.69, 4.16, 10.66], [-3.26, 2.68, 11.68], [-1.83, 5.4, 11.74], [-2.57, 1.35, 12.79], [-5.14, 4.06, 13.05], [-3.96, 0.51, 13.67], [-1.19, 2.19, 13.67], [-1.19, 4.9, 14.68], [-3.96, 3.22, 14.68], [-5.14, 1.35, 15.3], [-2.57, 4.06, 15.57], [-1.85, 2.71, 16.65], [-3.29, 0.0, 16.65], [-2.57, 1.35, 17.73], [-5.14, 4.06, 17.99], [-3.96, 2.19, 18.61], [-1.19, 0.51, 18.61], [-1.19, 3.22, 19.62], [-3.96, 4.9, 19.62], [-5.14, 1.35, 20.24], [-2.57, 4.06, 20.51], [-3.35, 2.68, 21.52], [-1.89, 5.36, 21.64], [-2.48, 1.47, 22.6], [-5.29, 4.14, 23.13], [-3.53, 0.61, 23.87], [-0.91, 2.21, 23.19], [-0.85, 4.81, 24.62], [-3.68, 3.31, 24.57], [-4.65, 1.66, 25.63], [-2.62, 4.77, 24.94], [-2.85, 0.42, 26.44], [-12.03, 3.03, 6.89], [-12.72, 2.04, 8.23], [-0.27, 4.15, 7.9], [-14.51, 2.18, 8.55], [-11.8, 0.54, 8.82], [-11.81, 3.26, 9.52], [-14.55, 4.85, 10.01], [-0.08, 1.34, 10.32], [-12.98, 4.16, 10.66], [-13.55, 2.68, 11.68], [-12.12, 5.4, 11.74], [-12.86, 1.35, 12.79], [0.0, 4.06, 13.05], [-14.24, 0.51, 13.67], [-11.47, 2.19, 13.67], [-11.47, 4.9, 14.68], [-14.24, 3.22, 14.68], [0.0, 1.35, 15.3], [-12.86, 4.06, 15.57], [-12.14, 2.71, 16.65], [-13.58, 0.0, 16.65], [-12.86, 1.35, 17.73], [0.0, 4.06, 17.99], [-14.24, 2.19, 18.61], [-11.47, 0.51, 18.61], [-11.47, 3.22, 19.62], [-14.24, 4.9, 19.62], [0.0, 1.35, 20.24], [-12.86, 4.06, 20.51], [-13.61, 2.68, 21.51], [-12.16, 5.39, 21.59], [-12.75, 1.45, 22.6], [-15.35, 4.11, 22.84], [-13.88, 0.54, 23.74], [-11.18, 2.23, 23.17], [-11.28, 4.99, 24.57], [-13.94, 3.23, 24.4], [-15.24, 1.6, 25.3], [-13.03, 4.73, 24.99], [-13.65, 0.38, 26.36], [-11.82, 1.69, 50.01], [-9.89, 0.49, 50.71], [-9.88, 4.83, 48.49], [-11.81, 3.41, 48.35], [-11.81, 2.09, 46.31], [-9.88, 0.68, 46.36], [-9.88, 4.82, 44.29], [-11.81, 3.41, 44.29], [-11.81, 2.11, 42.25], [-9.88, 0.71, 42.24], [-9.88, 4.82, 40.2], [-11.81, 3.41, 40.2], [-11.81, 2.11, 38.15], [-9.88, 0.71, 38.15], [-9.88, 4.82, 36.1], [-11.81, 3.41, 36.1], [-11.81, 2.11, 34.06], [-9.88, 0.71, 34.06], [-9.91, 4.82, 32.01], [-11.81, 3.39, 31.95], [-11.79, 2.17, 29.8], [-9.91, 0.65, 29.92], [-9.71, 4.59, 27.98], [-11.78, 3.35, 27.65], [-0.24, 1.69, 50.01], [-13.74, 0.49, 50.71], [-13.74, 4.83, 48.49], [-0.24, 3.41, 48.35], [-0.24, 2.09, 46.31], [-13.74, 0.68, 46.36], [-13.74, 4.82, 44.29], [-0.24, 3.41, 44.29], [-0.24, 2.11, 42.25], [-13.74, 0.71, 42.24], [-13.74, 4.82, 40.2], [-0.24, 3.41, 40.2], [-0.24, 2.11, 38.15], [-13.74, 0.71, 38.15], [-13.74, 4.82, 36.1], [-0.24, 3.41, 36.1], [-0.24, 2.11, 34.06], [-13.74, 0.71, 34.06], [-13.72, 4.85, 31.98], [-0.21, 3.42, 32.0], [-0.24, 2.24, 29.86], [-13.74, 0.79, 29.94], [-13.72, 4.78, 28.0], [-0.29, 3.44, 27.74], [-4.1, 1.69, 50.01], [-2.17, 0.49, 50.71], [-2.17, 4.83, 48.49], [-4.1, 3.41, 48.35], [-4.09, 2.09, 46.31], [-2.17, 0.68, 46.36], [-2.16, 4.82, 44.29], [-4.09, 3.41, 44.29], [-4.09, 2.11, 42.25], [-2.16, 0.71, 42.24], [-2.16, 4.82, 40.2], [-4.09, 3.41, 40.2], [-4.09, 2.11, 38.15], [-2.16, 0.71, 38.15], [-2.16, 4.82, 36.1], [-4.09, 3.41, 36.1], [-4.09, 2.11, 34.06], [-2.16, 0.71, 34.06], [-2.13, 4.81, 32.03], [-4.08, 3.41, 32.03], [-4.08, 2.06, 30.03], [-2.12, 0.73, 30.01], [-2.26, 4.84, 28.01], [-4.08, 3.28, 27.95], [-7.96, 1.69, 50.01], [-6.03, 0.49, 50.71], [-6.03, 4.83, 48.49], [-7.95, 3.41, 48.35], [-7.95, 2.09, 46.31], [-6.02, 0.68, 46.36], [-6.02, 4.82, 44.29], [-7.95, 3.41, 44.29], [-7.95, 2.11, 42.25], [-6.02, 0.71, 42.24], [-6.02, 4.82, 40.2], [-7.95, 3.41, 40.2], [-7.95, 2.11, 38.15], [-6.02, 0.71, 38.15], [-6.02, 4.82, 36.1], [-7.95, 3.41, 36.1], [-7.95, 2.11, 34.06], [-6.02, 0.71, 34.06], [-6.04, 4.76, 32.08], [-7.98, 3.4, 32.0], [-7.98, 2.05, 29.98], [-6.03, 0.67, 30.06], [-6.12, 4.38, 28.4], [-7.89, 3.0, 27.73]], "largest_force_eV_per_A": 0.074}, "notes_on_the_results": {"warnings": ["BiGaO₃'s bare levels, and so the dipole, are those of its partly filled plane, and may be far from a real surface's. So may the line-up, where the crystals hardly bond."]}, "run_times": ["structure search with the learned potential PET-MAD and D3 (216 atoms): 630 s on 16 vCPUs (AMD EPYC).", "r²SCAN+rVV10 potentials and edges of a bulk crystal in our DFT code, 2 runs (2 to 20 atoms): 7 to 9 s each on 16 vCPUs (AMD EPYC, Intel Xeon).", "HSE06 band edges of a bulk crystal in our DFT code (20 atoms): 26 s on 60 vCPUs (AMD EPYC).", "HSE06 band edges of a bulk crystal in our DFT code (2 atoms): 11 s on 16 vCPUs (Intel Xeon).", "r²SCAN+rVV10 relaxation of a slab in our DFT code, 3 runs (96 to 216 atoms): 169 to 1,579 s each on 16 vCPUs (AMD EPYC).", "r²SCAN+rVV10 single point of a slab in our DFT code, 3 runs (96 to 216 atoms): 66 to 576 s each on 16 vCPUs (AMD EPYC)."]}